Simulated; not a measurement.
{"series": "Pairs of a vacancy of Ga with a defect on a site of As in zinc-blende GaAs, at the charge -1", "what_changes": "the partner", "about": "These values are gathered from the members' own records, and the series may have further members that aren't given here. A pair of members is compared in the methods that have both. The methods disagree on it if two put it in opposite orders, each by more than any stated margin, and it's otherwise too close to tell if one is within that margin. Signs are counted likewise. A percentage is null where the mean size is within the margin. Agreement between methods doesn't show that they're right.", "quantities": [{"quantity": "the relaxation volume with the Fermi level tied to the valence band's edge, in Å³", "methods_and_checks": ["Plane-wave PAW DFT, from supercells' stresses, with each method on its own lattice. Against measurements, and as a share of their mean size, HSE06 missed the volumes of 12 dopants in Si, Ge, GaAs and diamond by 20% on average, the pressure shifts of 16 levels in Si, Ge, GaAs and InP by 19%, and the traceless dipoles of 6 defects in Si and diamond by 26%, with every clear sign right. Most of those levels' shifts are largely the band's own. No other host was checked, and so no oxide or nitride."], "members": [{"member": "N on a site of As", "HSE06": -30.5, "DD-r²SCAN": -30.1, "r²SCAN": -31.3}, {"member": "O on a site of As", "HSE06": -29.8, "DD-r²SCAN": -29.5, "r²SCAN": -30.7}, {"member": "S on a site of As", "HSE06": -15.3, "DD-r²SCAN": -15.2, "r²SCAN": -16.5}, {"member": "Se on a site of As", "HSE06": -11.2, "DD-r²SCAN": -11.0, "r²SCAN": -12.4}, {"member": "Te on a site of As", "HSE06": -3.8, "DD-r²SCAN": -3.1, "r²SCAN": -4.4}], "agreement": {"margin": 0.7, "all methods": {"on_each_member's_sign": {"agree": 5, "disagree": 0}, "on_each_pair's_order": {"agree": 9, "disagree": 0, "too_close_to_tell": 1}}, "DD-r²SCAN against HSE06": {"on_each_member's_sign": {"agree": 5, "disagree": 0}, "on_each_pair's_order": {"agree": 9, "disagree": 0, "too_close_to_tell": 1}, "mean_difference": 0.34, "mean_absolute_difference_as_percent_of_the_mean_size": 1.9, "mean_absolute_difference_in_changes_between_members_as_percent_of_their_mean_size": 1.9}, "r²SCAN against HSE06": {"on_each_member's_sign": {"agree": 5, "disagree": 0}, "on_each_pair's_order": {"agree": 9, "disagree": 0, "too_close_to_tell": 1}, "mean_difference": -0.94, "mean_absolute_difference_as_percent_of_the_mean_size": 5.2, "mean_absolute_difference_in_changes_between_members_as_percent_of_their_mean_size": 2.2}}}]}